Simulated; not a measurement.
{"material": "P2₁/c La₂SiO₅(100) on C2/c Nb₂O₅(111)", "family": "junctions of semiconductors and insulators", "design": {"substrate": "Nb2O5", "film": "La2SiO5", "fit": 1}, "method": "One abrupt interface between two stoichiometric slabs in vacuum, at 0 K, with the film strained to the substrate. Indices are on the axes of each space group's standard setting. Each crystal was relaxed beforehand in r²SCAN+rVV10 in VASP. The learned potential PET-MAD ranked its faces and endings, and with D3 chose the arrangement, and but for magnetic metals and some other magnets set the film's thinning and inner displacements and each slab's far face, which DFT holds as they are. r²SCAN+rVV10 in our DFT code (PAW, 480 eV, dipole correction) relaxed up to 6 Å on each side of the interface, and the same atoms of each slab alone, for up to three pairs of endings. The values are those of the pair with the highest work of separation less the cost of its two cuts, which is the potential's less what the bare slabs gain in DFT. Band edges are those of the unstrained bulk crystals in HSE06, plus any spin–orbit shift from r²SCAN in VASP, lined up by the atoms' potentials in each slab's middle, and followed to the interface along any field there.", "check_against_measurements": {"summary": "The valence offsets were compared with published measurements on 103 pairs, whatever face was measured, and the conduction offsets on 40, many of them derived from measured gaps. They were 0.91 and 0.93 eV off (root mean square). Half of the valence offsets were within 0.38 eV, but 19 missed by over 1 eV, and the worst by 3.9 eV. Sorted afterwards, those with a face that is said to be made neutral by a partly filled plane, or with a warning of a field, did no better than predicting no change, and those with a gap of over 6 eV were about 1.2 eV off. The work and the dipole are unchecked. About a fifth of the library was added after this comparison: most of its magnets, ordered alloys and semimetals, every crystal of over 24 atoms, and those with Pr, Nd or a noble gas.", "properties": {"valence offset": {"bar": "missed, with a mean error in a change of 0.92 eV, against a bar of 0.35 and 1.76 for predicting no change", "least_change_taken_as_resolved": "0.95 eV"}, "conduction offset": {"bar": "missed, with a mean error in a change of 0.70 eV, against a bar of 0.35 and 1.42 for predicting no change", "least_change_taken_as_resolved": "0.95 eV"}}}, "known_limit": "Our DFT code often warns that a k-mesh, which is shifted off Γ, lacks the crystal's symmetry. For 107 bulk crystals with that warning, the HSE06 gaps were within 0.1 eV of VASP's. Its effect on the slabs is untested.", "warnings": ["Only those faces of La₂SiO₅ that have small cells were tried, so it may have one of lower energy.", "Nothing tests how far the two crystals would react in time, or whether this interface could be grown. Other faces, endings or oxygen contents can give very different values."], "substrate": {"formula": "Nb2O5", "space_group": "C2/c", "lattice_lengths_A": [12.77, 4.868, 5.545], "face": "(111)", "cells_in_the_ending": 1, "outer_planes_before_relaxing": "O₂, O₂ at 0.7 Å, Nb₂ at 0.9 Å, O₂ at 1.3 Å", "on_the_relaxed_bare_face": "each element's outermost atom lies at a depth of 0.0 Å for O and 0.8 Å for Nb", "hse06_gap_eV": 4.11, "r2scan_rvv10_gap_without_spin_orbit_coupling_eV": 3.09, "spin_orbit_coupling_included": true, "bare_ionisation_energy_eV": 8.3, "bare_electron_affinity_eV": 4.19}, "film": {"formula": "La2SiO5", "space_group": "P2_1/c", "lattice_lengths_A": [9.279, 7.502, 7.012], "face": "(100)", "cells_in_the_ending": 1, "outer_planes_before_relaxing": "La₂O₂, O₂ at 0.4 Å, Si₂O₂ at 1.0 Å, O₄ at 2.6 Å", "on_the_relaxed_bare_face": "each element's outermost atom lies at a depth of 0.0 Å for O, 0.1 Å for La and 0.7 Å for Si", "note": "The lattice lengths are the unstrained crystal's, and the bare levels the strained film's.", "hse06_gap_eV": 6.24, "r2scan_rvv10_gap_without_spin_orbit_coupling_eV": 5.07, "spin_orbit_coupling_included": true, "bare_ionisation_energy_eV": 6.11, "bare_electron_affinity_eV": -0.13}, "fit": "1 cell of La₂SiO₅(100) on 1 of Nb₂O₅(111), with [001] along [1-10], in 50.3 Å² and 180 atoms; the film is strained by +0.5% and −4.7% in the plane and +2.6% along its normal", "values": {"valence_offset_eV": 0.75, "conduction_offset_eV": 2.88, "work_of_separation_J_per_m2": 1.43, "shortest_distance_across_A": 2.02, "interface_dipole_eV": -1.44, "alignment": "staggered (type II), with the lower conduction edge in Nb₂O₅ and the higher valence edge in La₂SiO₅"}, "standard_errors": {}, "definitions": {"valence_offset_eV": "The film's valence edge less the substrate's.", "conduction_offset_eV": "The film's conduction edge less the substrate's.", "work_of_separation_J_per_m2": "The energy to part the interface into two relaxed slabs, with the film still strained.", "shortest_distance_across_A": "The shortest distance between an atom of the substrate and one of the film.", "interface_dipole_eV": "How far joining raises the film's levels against the substrate's, from where a common vacuum level puts them."}, "search": ["the learned potential PET-MAD, with D3's dispersion, relaxed 32 placings, and has a work of separation of 1.52 J/m² for this one", "Nb₂O₅ ends, before relaxing and in one cell of its face, in O₂, O₂ at 0.7 Å, Nb₂ at 0.9 Å, O₂ at 1.3 Å", "La₂SiO₅ ends, before relaxing and in one cell of its face, in La₂O₂, O₂ at 0.4 Å, Si₂O₂ at 1.0 Å, O₄ at 2.6 Å"], "other_endings": [], "bonding": "shortest distance across 2.02 Å (O–Nb, the film's atom first); contacts within 1.17 times their covalent radii and 0.7 Å of both atoms' shortest: O–Nb 4.0 per nm² at 2.02–2.16 Å, La–O 11.9 per nm² at 2.44–3.09 Å", "structure": {"cell_A": [[6.833, 0.0, 0.0], [-0.388, 7.368, 0.0], [0.0, 0.0, 60.48]], "symbols": "O O O O Nb Nb O O Nb Nb O O O O O O O O Nb Nb O O Nb Nb O O O O O O O O Nb Nb O O Nb Nb O O O O O O O O Nb Nb O O Nb Nb O O O O O O O O Nb Nb O O Nb Nb O O O O O O O O Nb Nb O O Nb Nb O O O O O O La La O O Si Si O O O O O O La La La La O O O O O O Si Si O O La La O O O O La La O O Si Si O O O O O O La La La La O O O O O O Si Si O O La La O O O O La La O O Si Si O O O O O O La La La La O O O O O O Si Si O O La La O O", "substrate_atoms": 84, "positions_from_the_learned_potential_A": [[-0.25, 6.37, 7.44], [2.69, 7.03, 7.58], [1.67, 4.18, 8.01], [4.66, 4.44, 8.19], [-0.2, 4.58, 8.25], [6.73, 0.65, 8.43], [6.51, 2.4, 7.88], [3.4, 2.09, 8.87], [3.18, 3.86, 9.17], [3.29, 0.1, 9.22], [5.26, 0.16, 9.38], [1.31, 0.68, 9.62], [-0.06, 5.03, 9.94], [2.54, 5.73, 10.12], [1.75, 3.26, 10.78], [4.32, 3.9, 10.91], [3.35, 1.0, 11.4], [6.3, 1.6, 11.64], [1.4, 1.61, 11.69], [1.27, 5.21, 11.69], [0.85, 6.93, 12.0], [4.81, 6.37, 12.21], [4.86, 0.74, 12.57], [4.72, 4.37, 12.61], [-0.21, 4.36, 12.58], [2.69, 5.0, 12.94], [1.72, 2.1, 13.37], [4.29, 2.68, 13.5], [3.5, 0.21, 14.12], [6.07, 0.79, 14.25], [4.71, 5.26, 14.67], [0.79, 5.88, 14.96], [2.71, 5.88, 14.97], [2.93, 2.14, 15.03], [2.59, 3.87, 15.4], [6.55, 3.27, 15.52], [6.21, 5.0, 15.89], [6.43, 1.26, 15.95], [1.51, 1.26, 15.96], [4.43, 1.88, 16.25], [3.07, 6.35, 16.68], [5.63, 6.93, 16.8], [4.85, 4.45, 17.42], [0.58, 5.03, 17.55], [6.44, 2.13, 17.98], [2.53, 2.76, 18.27], [4.44, 2.75, 18.28], [4.28, 6.38, 18.34], [4.33, 0.75, 18.7], [1.45, 0.14, 18.83], [1.11, 1.87, 19.2], [0.94, 5.5, 19.25], [2.86, 5.5, 19.26], [5.77, 6.12, 19.55], [4.8, 3.22, 19.98], [0.54, 3.8, 20.11], [6.58, 1.33, 20.73], [2.32, 1.91, 20.86], [0.96, 6.38, 21.28], [3.86, 7.01, 21.54], [5.74, 7.0, 21.54], [6.01, 3.27, 21.64], [5.69, 5.0, 22.02], [2.8, 4.38, 22.12], [2.41, 6.1, 22.46], [2.68, 2.4, 22.54], [4.59, 2.4, 22.58], [0.69, 2.98, 22.88], [6.54, 0.14, 23.28], [2.33, 0.7, 23.44], [1.12, 5.57, 24.01], [3.8, 6.18, 24.01], [2.77, 3.26, 24.73], [5.61, 3.82, 25.04], [0.68, 3.86, 24.96], [0.9, 0.14, 24.87], [0.64, 1.85, 25.48], [4.58, 1.4, 25.94], [4.1, 3.22, 26.1], [3.9, 6.8, 25.65], [5.91, 6.83, 25.94], [2.01, 7.11, 26.1], [1.02, 4.45, 26.57], [3.83, 5.22, 26.68], [2.56, 6.78, 53.03], [6.04, 7.15, 52.89], [2.6, 4.41, 52.97], [6.13, 2.11, 52.95], [4.86, 4.65, 53.04], [1.59, 1.9, 53.04], [2.66, 0.84, 52.38], [5.89, 5.67, 52.32], [0.38, 4.68, 52.24], [3.95, 1.87, 52.26], [2.39, 0.56, 50.74], [5.58, 5.89, 50.68], [2.67, 4.22, 50.68], [6.2, 2.27, 50.66], [0.37, 4.2, 49.77], [3.88, 2.34, 49.81], [3.42, 6.07, 49.45], [0.31, 0.45, 49.46], [1.21, 6.04, 48.57], [4.89, 0.55, 48.59], [1.72, 2.49, 48.49], [4.99, 4.11, 48.49], [3.52, 5.59, 46.98], [0.36, 0.91, 47.01], [1.53, 2.05, 46.93], [4.77, 4.53, 46.93], [5.99, 5.42, 46.33], [2.8, 1.2, 46.34], [1.37, 6.23, 46.12], [5.1, 0.37, 46.11], [1.21, 3.25, 45.92], [4.6, 3.29, 45.92], [-0.28, 7.01, 44.3], [3.14, 6.97, 44.29], [6.38, 4.03, 44.1], [3.04, 2.52, 44.11], [1.76, 4.84, 43.89], [5.35, 1.7, 43.88], [6.62, 0.84, 43.29], [2.98, 5.73, 43.29], [4.24, 4.68, 43.24], [0.95, 1.98, 43.21], [6.43, 0.42, 41.72], [2.76, 6.1, 41.71], [6.54, 4.16, 41.64], [3.24, 2.36, 41.62], [4.33, 4.23, 40.75], [1.0, 2.36, 40.75], [0.54, 6.04, 40.45], [4.25, 0.54, 40.44], [5.16, 6.09, 39.56], [2.02, 0.53, 39.57], [5.66, 2.47, 39.48], [2.11, 4.16, 39.48], [0.63, 5.59, 37.96], [4.31, 0.91, 37.98], [5.48, 2.05, 37.9], [1.89, 4.53, 37.9], [3.11, 5.42, 37.3], [6.74, 1.2, 37.31], [5.32, 6.23, 37.1], [2.21, 0.37, 37.09], [5.16, 3.25, 36.9], [1.72, 3.29, 36.9], [3.67, 7.01, 35.27], [0.26, 6.97, 35.27], [3.49, 4.03, 35.07], [0.16, 2.52, 35.08], [5.71, 4.84, 34.86], [2.47, 1.7, 34.86], [3.73, 0.84, 34.27], [0.09, 5.73, 34.27], [1.35, 4.68, 34.21], [4.9, 1.98, 34.18], [3.53, 0.43, 32.71], [-0.16, 6.09, 32.69], [3.69, 4.24, 32.65], [0.37, 2.34, 32.71], [1.5, 4.14, 31.77], [4.98, 2.48, 31.7], [4.45, 6.17, 31.37], [1.34, 0.55, 31.41], [2.12, 6.05, 30.69], [5.98, 0.68, 30.57], [2.93, 2.25, 30.34], [6.47, 3.77, 30.21], [4.18, 4.8, 29.5], [1.52, 0.76, 28.88], [2.9, 1.63, 28.81], [5.66, 4.44, 28.92], [6.44, 5.82, 28.58], [3.99, 0.44, 28.53], [2.06, 5.71, 28.33], [6.24, 0.93, 28.07], [2.89, 2.77, 27.66], [5.53, 3.26, 27.78]], "relaxed_positions_A": [[-0.25, 6.37, 7.44], [2.69, 7.03, 7.58], [1.67, 4.18, 8.01], [4.66, 4.44, 8.19], [-0.2, 4.58, 8.25], [6.73, 0.65, 8.43], [6.51, 2.4, 7.88], [3.4, 2.09, 8.87], [3.18, 3.86, 9.17], [3.29, 0.1, 9.22], [5.26, 0.16, 9.38], [1.31, 0.68, 9.62], [-0.06, 5.03, 9.94], [2.54, 5.73, 10.12], [1.75, 3.26, 10.78], [4.32, 3.9, 10.91], [3.35, 1.0, 11.4], [6.3, 1.6, 11.64], [1.4, 1.61, 11.69], [1.27, 5.21, 11.69], [0.85, 6.93, 12.0], [4.81, 6.37, 12.21], [4.86, 0.74, 12.57], [4.72, 4.37, 12.61], [-0.21, 4.36, 12.58], [2.69, 5.0, 12.94], [1.72, 2.1, 13.37], [4.29, 2.68, 13.5], [3.5, 0.21, 14.12], [6.07, 0.79, 14.25], [4.71, 5.26, 14.67], [0.79, 5.88, 14.96], [2.71, 5.88, 14.97], [2.93, 2.14, 15.03], [2.59, 3.87, 15.4], [6.55, 3.27, 15.52], [6.21, 5.0, 15.89], [6.43, 1.26, 15.95], [1.51, 1.26, 15.96], [4.43, 1.88, 16.25], [3.07, 6.35, 16.68], [5.63, 6.93, 16.8], [4.85, 4.45, 17.42], [0.58, 5.03, 17.55], [6.44, 2.13, 17.98], [2.53, 2.76, 18.27], [4.44, 2.75, 18.28], [4.28, 6.38, 18.34], [4.33, 0.75, 18.7], [1.45, 0.14, 18.83], [1.11, 1.87, 19.2], [0.94, 5.5, 19.25], [2.86, 5.5, 19.26], [5.77, 6.12, 19.55], [4.8, 3.22, 19.98], [0.54, 3.8, 20.11], [6.58, 1.33, 20.73], [2.32, 1.91, 20.86], [0.96, 6.38, 21.28], [3.86, 7.01, 21.53], [5.74, 7.0, 21.57], [6.02, 3.26, 21.66], [5.68, 5.0, 22.01], [2.8, 4.38, 22.11], [2.41, 6.09, 22.48], [2.68, 2.39, 22.56], [4.6, 2.37, 22.57], [0.69, 2.98, 22.86], [6.53, 0.12, 23.28], [2.31, 0.69, 23.42], [1.12, 5.57, 24.0], [3.78, 6.2, 24.01], [2.77, 3.24, 24.69], [5.62, 3.81, 25.02], [0.7, 3.84, 24.97], [0.91, 0.12, 24.9], [0.65, 1.84, 25.46], [4.6, 1.39, 25.91], [4.11, 3.21, 26.1], [3.92, 6.8, 25.67], [5.93, 6.81, 25.94], [2.01, 7.1, 26.09], [1.05, 4.43, 26.57], [3.84, 5.2, 26.67], [2.57, 6.77, 53.08], [6.05, 7.14, 52.94], [2.61, 4.4, 53.01], [6.15, 2.09, 52.99], [4.87, 4.63, 53.09], [1.61, 1.88, 53.08], [2.67, 0.83, 52.42], [5.91, 5.66, 52.36], [0.39, 4.66, 52.28], [3.96, 1.86, 52.3], [2.4, 0.54, 50.79], [5.6, 5.88, 50.72], [2.68, 4.2, 50.73], [6.21, 2.25, 50.7], [0.39, 4.18, 49.82], [3.89, 2.32, 49.86], [3.43, 6.05, 49.5], [0.32, 0.44, 49.51], [1.22, 6.03, 48.61], [4.9, 0.53, 48.63], [1.73, 2.47, 48.53], [5.0, 4.1, 48.53], [3.53, 5.57, 47.03], [0.37, 0.9, 47.05], [1.54, 2.04, 46.97], [4.79, 4.52, 46.97], [6.01, 5.41, 46.37], [2.81, 1.18, 46.38], [1.39, 6.21, 46.17], [5.11, 0.35, 46.16], [1.22, 3.24, 45.97], [4.62, 3.28, 45.97], [-0.27, 7.0, 44.34], [3.16, 6.96, 44.34], [6.39, 4.01, 44.14], [3.06, 2.51, 44.15], [1.77, 4.82, 43.93], [5.37, 1.68, 43.93], [6.63, 0.83, 43.34], [2.99, 5.71, 43.34], [4.25, 4.66, 43.28], [0.97, 1.97, 43.25], [6.44, 0.41, 41.76], [2.77, 6.09, 41.75], [6.56, 4.15, 41.68], [3.25, 2.35, 41.66], [4.34, 4.21, 40.79], [1.02, 2.34, 40.79], [0.55, 6.02, 40.49], [4.27, 0.52, 40.49], [5.17, 6.08, 39.6], [2.03, 0.51, 39.61], [5.67, 2.46, 39.52], [2.12, 4.14, 39.53], [0.64, 5.57, 38.0], [4.32, 0.9, 38.03], [5.49, 2.04, 37.94], [1.9, 4.52, 37.94], [3.12, 5.41, 37.35], [6.76, 1.18, 37.35], [5.33, 6.21, 37.14], [2.23, 0.35, 37.13], [5.17, 3.24, 36.94], [1.73, 3.28, 36.94], [3.68, 7.0, 35.32], [0.27, 6.96, 35.31], [3.51, 4.01, 35.12], [0.17, 2.51, 35.12], [5.72, 4.82, 34.91], [2.48, 1.68, 34.9], [3.74, 0.83, 34.31], [0.11, 5.71, 34.31], [1.36, 4.66, 34.26], [4.91, 1.97, 34.22], [3.55, 0.42, 32.73], [-0.14, 6.07, 32.72], [3.7, 4.22, 32.64], [0.39, 2.31, 32.7], [1.49, 4.14, 31.83], [5.0, 2.44, 31.76], [4.46, 6.14, 31.41], [1.36, 0.53, 31.45], [2.14, 6.04, 30.71], [6.0, 0.65, 30.57], [2.98, 2.21, 30.32], [6.48, 3.74, 30.18], [4.19, 4.81, 29.49], [1.54, 0.72, 28.88], [2.91, 1.6, 28.81], [5.67, 4.43, 28.91], [6.46, 5.8, 28.55], [3.99, 0.4, 28.47], [2.08, 5.69, 28.38], [6.25, 0.91, 28.14], [2.9, 2.74, 27.64], [5.52, 3.27, 27.75]], "largest_force_eV_per_A": 0.069}, "run_times": ["structure search with the learned potential PET-MAD and D3 (180 atoms): 688 s on 16 vCPUs (AMD EPYC).", "r²SCAN+rVV10 potentials and edges of a bulk crystal in our DFT code, 2 runs (14 to 32 atoms): 8 to 19 s each on 16 vCPUs (Intel Xeon).", "HSE06 band edges of a bulk crystal in our DFT code (14 atoms): 19 s on 16 vCPUs (Intel Xeon).", "HSE06 band edges of a bulk crystal in our DFT code (32 atoms): 12 s on 60 vCPUs (AMD EPYC).", "r²SCAN+rVV10 relaxation of a slab in our DFT code, 3 runs (84 to 180 atoms): 107 to 956 s each on 16 vCPUs (Intel Xeon).", "r²SCAN+rVV10 single point of a slab in our DFT code, 3 runs (84 to 180 atoms): 57 to 295 s each on 16 vCPUs (AMD EPYC, Intel Xeon)."]}